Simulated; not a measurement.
{"film": "amorphous InGaZnO₄", "defect": "an added N₂ molecule", "series": "N₂ molecules in amorphous InGaZnO₄, from site to site", "method": "Plane-wave PAW DFT in our DFT code, at the one k-point (¼, ¼, ¼) and at the film's own fixed lattice. r²SCAN found the structures, with the middle of a smooth cutoff at 330 eV in the searches and then at 540 eV. HSE06, DD-PBE0 and HISS are single points at those structures, at 510 eV. DD-PBE0 has 1/ε∞ = 0.276 of exact exchange, by the film's calculated ε∞, and HISS is a double range-separated hybrid. An even number of electrons was relaxed without spin, and then tested for a lower magnetic state in r²SCAN, but not in the hybrids. \"HSE06, relaxed\" is no single point, but has each structure converged again in HSE06. At each charge DFT relaxed starting structures about the site. Where a first round of those gave a form of the wanted sort, with an even number of electrons, a learned potential proposed more. The lowest form of that sort was taken, which needn't be the lowest in the cell. Where hops were searched, it then settled, step by step, into any lower minimum that it reaches with its charge kept, either over less than 0.2 eV or, if that minimum is no hop away, by a way no higher than its lowest hop. The film wasn't annealed about it. Only whole, neutral N₂ was searched. The first starts lay within about 3.5 Å of the chosen O, and were followed wherever they relaxed to. No dispersion correction was added, which would lower a molecule's energy in the film. Its turning and rattling are treated as harmonic vibrations, which is crude in a wide void. A hop moves the defect by over 1.5 Å, or changes which anions are bonded to each other. It keeps its charge all the way, and in r²SCAN has a barrier back of at least 0.15 eV. Ways on which the charge leaves for a band weren't aimed at, and don't count. A hop may only cross the void that it's in, and leaving that can take several times as much, so the lowest doesn't show how mobile it is. It starts beside its cell's widest void, so the barriers to leaving that are probably higher than those between narrower places. A hop's barrier is r²SCAN's highest saddle over the start, with no zero-point energy or correction for images. Where it has several, those within 0.1 eV of that one were tested too, and some lower ones, as where its prefactor is large. Its rate adds the waiting time over any of them that lengthens the wait by a quarter or more in some method. An untested one may still be the slowest. A rate is along that one way, and counts no time in any minimum but the start. A hop's end may fall further. A single hop may be undone, so these aren't the activation energies of diffusion. Climbing-image nudged elastic bands (NEBs) ran towards the likeliest neighbouring minima. A saddle was sought at each hump, and any that converged was relaxed down both sides, until saddles, or NEBs with no hump, joined the two ends, or a few rounds had run. The lowest hops found are given, with each sort of end in turn. Rates are from harmonic transition-state theory with quantum modes and no thermal expansion, times Skodje and Truhlar's tunnelling factor for a parabolic barrier. A prefactor is one saddle's rate divided by exp(−barrier/kT), so it includes the zero-point energy, which the barrier leaves out. Every method's rate has r²SCAN's prefactor, in which any other mode within 15 cm⁻¹ of zero counts as 15. The modes are the whole cell's, at the lower cutoff. Structures and charges are r²SCAN's. A way that was still unjoined after a few rounds of NEBs was dropped, unless those put it under every joined hop, in which case more were run. In, Ga and Zn count as bonded to O, F or N within 2.65, 2.35 and 2.5 Å, and to Cl within 0.35 more. Two anions are bonded within 2.1 Å, or 2.3 with Cl. A metal's count of O leaves out an added O₂. Its bond to O is broken or made if it passes that length by 0.15 Å on both sides.", "film's_making": "The film is modelled by 8 cubic, periodic and stoichiometric cells of 168 atoms, with no surface and no hydrogen of their own. A learned potential cooled each from a melt, at 10 K/ps from 1,900 to 700 K, at no pressure. r²SCAN relaxed the cells to zero pressure, though a cube keeps a shear stress of about 1 GPa, and aged them: it put a vacancy (neutral, and +2) or a proton at each O, or a hydride beside each metal atom, relaxed, undid that and relaxed again, and kept any form that was over 0.04 eV lower with no O–O or metal–metal bond. A wider search can still find lower ones. A sputtered or ALD film isn't made so, and its structure may differ.", "known_errors": "At 14 sites of seven such defects in two compositions, r²SCAN's search was repeated with about twice the starts and paths. Two, of F and Cl in an O's place, found lower starts and hadn't ended. Of the others' 14 lowest barriers, eight stayed within 0.05 eV, and six fell, by 3 to 23%, so a lower hop is often missed. Converged again in cells four times as large, in r²SCAN at the lower cutoff, 13 barriers moved by 0.06 eV (root mean square; 4% of their mean), and one of them by about 20%. Another, which moves 26 atoms, didn't converge there. At the same structures, 94 r²SCAN barriers, none of them O₂'s, differed in VASP by 0.05 eV (root mean square; 4% of their mean), and the oxide ion's by 9%. Against the RPA at the same structures, 131 barriers of F, Cl, N₂ and the oxide ion differed by 8% in r²SCAN, 4% in HSE06, 5% in DD-PBE0 and 14% in HISS (root mean squares, over their mean of 1.3 eV). These defects' prefactors weren't tested, and nor was the harmonic approximation.", "lab_check": "We know of no measured barrier or rate that is surely this defect's, so these values are unchecked.", "cell": {"atoms": "In24 Ga24 Zn24 O96", "side_Å": 12.96, "film's_density_g/cm³": 5.84}, "site": "cell 4, site 75, an O that was chosen beside its cell's widest void", "charges": [{"charge": "0", "start": {"it_is": "an N₂ molecule", "bonds": ["N–N at 1.093 Å"], "its_anions": [{"atom": "N", "its_metals_(and_how_many_O_each_has)": "none", "Bader_charge_e": -0.08}, {"atom": "N", "its_metals_(and_how_many_O_each_has)": "none", "Bader_charge_e": 0.02}]}, "search": "12 relaxations at neighbouring places, 14 NEBs and 11 saddles, some of which may be the same", "hops": [{"hop": "N₂ moves to another place", "its_move_Å": 5.11, "saddles_on_the_way": 2, "film's_change": {"furthest_move": "N by 5.37 Å", "move_over_0.5_Å": "2 N, 2 O, 3 Zn and 1 In", "bonds_broken": "1 In–O and 4 Zn–O", "bonds_made": "1 In–O and 4 Zn–O"}, "saddle": {"its_unstable_mode_moves_most": "N", "bonds": ["N–N at 1.103 Å"], "its_anions": [{"atom": "N", "its_metals_(and_how_many_O_each_has)": "Zn at 2.41 Å (4 O), In at 2.53 Å (5 O)", "Bader_charge_e": -0.08}, {"atom": "N", "its_metals_(and_how_many_O_each_has)": "In at 2.61 Å (5 O)", "Bader_charge_e": -0.03}], "atoms_within_3.5_Å_of_the_moving_N_xyz": "N 0.00 0.00 0.00; N 0.09 1.08 0.23; O -0.18 -0.88 2.23; Zn -1.90 -0.46 1.41; In 1.82 0.59 -1.66; O -2.37 1.00 0.04; O 2.59 0.35 0.45; Ga -1.76 1.42 -1.64; O -0.05 1.44 -2.41; O 1.44 -1.27 -2.29; In 1.57 0.35 2.55", "imaginary_wavenumber_cm⁻¹": 131}, "end": {"it_is": "an N₂ molecule", "bonds": ["N–N at 1.097 Å"], "its_anions": [{"atom": "N", "its_metals_(and_how_many_O_each_has)": "none", "Bader_charge_e": 0.0}, {"atom": "N", "its_metals_(and_how_many_O_each_has)": "none", "Bader_charge_e": -0.1}]}, "end_over_the_start_eV": {"r²SCAN": 1.06, "HSE06": 1.22, "DD-PBE0": 1.22, "HISS": 1.28, "HSE06, relaxed": 1.23}, "barrier_eV": {"r²SCAN": 2.22, "HSE06": 2.43, "DD-PBE0": 2.44, "HISS": 2.54, "HSE06, relaxed": 2.44}, "barrier's_range_across_methods": {"eV": 0.32, "percent_of_their_mean": 13}, "zero-point_change_eV": 0.0, "rates": {"100 °C": {"prefactor_THz": 0.72, "log10_of_the_rate_per_second": {"r²SCAN": -18.1, "HSE06": -20.9, "DD-PBE0": -21.1, "HISS": -22.5, "HSE06, relaxed": -21.0}, "range_in_decades": 4.4}, "250 °C": {"prefactor_THz": 0.66, "log10_of_the_rate_per_second": {"r²SCAN": -9.5, "HSE06": -11.6, "DD-PBE0": -11.7, "HISS": -12.7, "HSE06, relaxed": -11.6}, "range_in_decades": 3.1}, "400 °C": {"prefactor_THz": 0.64, "log10_of_the_rate_per_second": {"r²SCAN": -4.8, "HSE06": -6.4, "DD-PBE0": -6.5, "HISS": -7.2, "HSE06, relaxed": -6.4}, "range_in_decades": 2.4}}}], "barriers_of_the_other_hops_that_were_found,_in_r²SCAN_at_the_lower_cutoff_eV": [2.43]}], "note_on_the_runs": "A run of rough relaxations has up to four, with the time of all and the steps of the longest.", "run_times": ["rough r²SCAN relaxations of a search, in our DFT code, 3 runs (170 atoms): 738 to 2,433 s each on 4 vCPUs (AMD EPYC, Intel Xeon).", "rough r²SCAN bands, with their saddles and descents, in our DFT code, 14 runs (170 atoms): 568 to 4,868 s each on 4 vCPUs (AMD EPYC, Intel Xeon).", "r²SCAN saddle search and single point, in our DFT code (170 atoms): 353 s on 8 vCPUs (AMD EPYC).", "single points in HSE06, DD-PBE0, HISS, with the search for lower states, in our DFT code, 2 runs (170 atoms): 50 to 57 s each on one H100.", "HSE06 saddle search and single point, in our DFT code (170 atoms): 36 s on one H100.", "r²SCAN relaxation and single point, in our DFT code (170 atoms): 309 s on 8 vCPUs (AMD EPYC).", "HSE06 relaxation and single point, in our DFT code (170 atoms): 25 s on one H100.", "the whole cell's rough r²SCAN force constants, by finite differences, in our DFT code, 2 runs (170 atoms): 215 to 259 s each on one H100."]}